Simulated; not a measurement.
{"material": "Pnma CoB(110) on P4/nmm SrHBr(001)", "family": "metals on semiconductors and insulators", "design": {"substrate": "SrHBr", "film": "CoB", "fit": 1}, "method": "One abrupt interface between two stoichiometric slabs in vacuum, at 0 K, with the film strained to the substrate. Indices are on the axes of each space group's standard setting. Each crystal was relaxed beforehand in r²SCAN+rVV10 in VASP. The learned potential PET-MAD ranked its faces and endings, and with D3 chose the arrangement, and but for magnetic metals and some other magnets set the film's thinning and inner displacements and each slab's far face, which DFT holds as they are. r²SCAN+rVV10 in our DFT code (PAW, 480 eV, dipole correction) relaxed up to 6 Å on each side of the interface, and the same atoms of each slab alone, for up to three pairs of endings. The values are those of the pair with the highest work of separation less the cost of its two cuts, which is the potential's less what the bare slabs gain in DFT. Band edges are those of the unstrained bulk crystals in HSE06, plus any spin–orbit shift from r²SCAN in VASP, lined up by the atoms' potentials in each slab's middle, and followed to the interface along any field there.", "check_against_measurements": {"summary": "The barriers were compared with published measurements on 249 pairs, whatever face was measured and with a pair's two barriers related by its measured gap, and were 0.45 eV off for electrons and 0.53 for holes (root mean square), with the largest misses on wide gaps. Their differences between two substrates under one metal beat predicting none, though for electrons only narrowly without the gaps of over 5 eV, but those between two metals on one substrate didn't: they were 0.44 eV off against 0.38, though 70% of those measured at 0.2 eV or more had the right sign. The works were compared with those of 62 pairs, mostly from liquid drops on ceramics or glass and then raised by 28% (the median by which the solid metals' calculated surface energies exceed their liquids' measured surface tensions), and were 0.76 J/m² too high on average, most of all on nitrides, SiC and diamond, and their differences were worse than predicting none (1.04 against 0.54 J/m²). The dipole is unchecked. Where two metals' barriers were calculated to differ by 0.65 eV or more, the measured difference was typically a third of that, so a ranking of metals is the calculation's, and may not hold in real contacts. The 25 electron barriers that were calculated at 0.6 eV or less, with 1.5 eV or more for holes, were 0.5 eV too low on average. About a fifth of the library was added after this comparison: most of its magnets, ordered alloys and semimetals, every crystal of over 24 atoms, and those with Pr, Nd or a noble gas. Eleven electron barriers with those metals, seven of them Cr's, were then 0.77 eV off, or 0.43 without Cr on BN, which was 2.2 eV too low. Three more were stopped unfinished.", "properties": {"electron barrier": {"bar": "missed, with an error in a change of substrate of 0.63 eV, against a bar of 0.40 and 1.31 for predicting no change", "least_change_taken_as_resolved": "0.65 eV"}, "hole barrier": {"bar": "missed, with an error in a change of substrate of 0.80 eV, against a bar of 0.40 and 1.71 for predicting no change", "least_change_taken_as_resolved": "0.8 eV"}}, "failed": {"a barrier's change between two metals on one substrate": "an error of 0.44 eV, against a bar of 0.40 and 0.38 for predicting no change", "work of separation": "an error in a change of 1.04 J/m², against a bar of 0.45 and 0.54 for predicting no change"}}, "known_limit": "Against measurements of liquid metals on crystals with a gap, this method's works of separation did worse than predicting no change. They are those of ideal, clean faces, and can be many times the measured ones, above all on diamond, SiC and nitrides.", "warnings": ["Nothing tests how far the two crystals would react in time, or whether this interface could be grown. Other faces, endings or oxygen contents can give very different values."], "substrate": {"formula": "SrHBr", "space_group": "P4/nmm", "lattice_lengths_A": [4.213, 4.213, 7.243], "face": "(001)", "cells_in_the_ending": 1, "outer_planes_before_relaxing": "Br, Sr at 1.2 Å, H₂ at 2.5 Å", "on_the_relaxed_bare_face": "each element's outermost atom lies at a depth of 0.0 Å for Br, 1.3 Å for Sr and 2.6 Å for H", "hse06_gap_eV": 4.78, "r2scan_rvv10_gap_without_spin_orbit_coupling_eV": 4.16, "spin_orbit_coupling_included": true, "bare_ionisation_energy_eV": 6.97, "bare_electron_affinity_eV": 2.19}, "film": {"formula": "CoB", "space_group": "Pnma", "lattice_lengths_A": [5.106, 3.041, 3.88], "face": "(110)", "cells_in_the_ending": 1, "outer_planes_before_relaxing": "Co, B₂ at 0.5 Å, Co at 0.9 Å, Co at 1.3 Å", "on_the_relaxed_bare_face": "each element's outermost atom lies at a depth of 0.0 Å for Co and 0.2 Å for B", "note": "The lattice lengths are the unstrained crystal's, and the bare levels the strained film's.", "bare_work_function_eV": 5.23}, "fit": "3 cells of CoB(110) on 4 of SrHBr(001), with [1-10] along [110], in 71.0 Å² and 168 atoms; the film is strained by +2.4% and +0.3% in the plane and −0.8% along its normal", "values": {"electron_barrier_eV": 2.33, "hole_barrier_eV": 2.44, "work_of_separation_J_per_m2": 0.48, "shortest_distance_across_A": 2.46, "interface_dipole_eV": 0.71}, "standard_errors": {}, "definitions": {"electron_barrier_eV": "The substrate's conduction edge less the Fermi level.", "hole_barrier_eV": "The Fermi level less the substrate's valence edge.", "work_of_separation_J_per_m2": "The energy to part the interface into two relaxed slabs, with the film still strained.", "shortest_distance_across_A": "The shortest distance between an atom of the substrate and one of the film.", "interface_dipole_eV": "How far joining raises the film's levels against the substrate's, from where a common vacuum level puts them."}, "search": ["the learned potential PET-MAD, with D3's dispersion, relaxed 32 placings of 2 pairs of endings, and has a work of separation of 0.40 J/m² for this one", "SrHBr ends, before relaxing and in one cell of its face, in Br, Sr at 1.2 Å, H₂ at 2.5 Å", "CoB ends, before relaxing and in one cell of its face, in Co, B₂ at 0.5 Å, Co at 0.9 Å, Co at 1.3 Å"], "other_endings": ["in the same DFT with CoB ending in B, Co at 0.4 Å, Co at 0.8 Å, B₂ at 1.2 Å (the cut goes through a plane of B₂, and leaves it partly filled, with B), which ranks 0.10 J/m² behind: electron barrier 2.39 eV, hole barrier 2.38 eV, dipole +0.71 eV and work of separation 0.46 J/m², with a bare work function of 5.30 eV for CoB and Co–Br nearest across (its joined cell's furthest atom, of Co, moved 0.38 Å)"], "bonding": "shortest distance across 2.46 Å (Co–Br, the film's atom first); contacts within 1.17 times their covalent radii and 0.7 Å of both atoms' shortest: Co–Br 2.8 per nm² at 2.46–2.48 Å, Co–Sr 1.4 per nm² at 3.61 Å", "structure": {"cell_A": [[4.213, 4.213, 0.0], [-8.426, 8.426, 0.0], [0.0, 0.0, 44.8]], "symbols": "Br Sr H H Sr Br Br Sr H H Sr Br Br Sr H H Sr Br Br Sr H H Sr Br Br Sr H H Sr Br Br Sr H H Sr Br Br Sr H H Sr Br Br Sr H H Sr Br Br Sr H H Sr Br Br Sr H H Sr Br Br Sr H H Sr Br Br Sr H H Sr Br Co B B Co Co B B Co Co B B Co Co B B Co Co B B Co Co B B Co Co B B Co Co B B Co Co B B Co Co B B Co Co B B Co Co B B Co Co B B Co Co B B Co Co B B Co Co B B Co Co B B Co Co B B Co Co B B Co Co B B Co Co B B Co Co B B Co Co B B Co Co B B Co", "substrate_atoms": 72, "positions_from_the_learned_potential_A": [[-2.11, 4.22, 6.77], [-4.21, 6.32, 8.04], [-4.21, 4.22, 9.38], [-2.11, 6.32, 9.38], [-2.11, 4.22, 10.73], [-4.21, 6.32, 11.91], [-2.11, 4.21, 14.1], [-4.21, 6.32, 15.26], [-4.21, 4.21, 16.63], [-2.11, 6.32, 16.63], [-2.11, 4.21, 17.99], [-4.21, 6.32, 19.15], [-2.11, 4.21, 21.35], [-4.2, 6.31, 22.5], [-4.2, 4.25, 23.9], [-2.14, 6.31, 23.88], [-2.11, 4.21, 25.4], [-4.33, 6.45, 26.2], [-2.11, 8.43, 6.77], [-4.21, 10.53, 8.04], [-4.21, 8.43, 9.38], [-2.11, 10.53, 9.38], [-2.11, 8.43, 10.73], [-4.21, 10.53, 11.91], [-2.11, 8.43, 14.1], [-4.21, 10.53, 15.26], [-4.21, 8.43, 16.63], [-2.11, 10.53, 16.63], [-2.11, 8.43, 17.99], [-4.21, 10.53, 19.15], [-2.11, 8.43, 21.35], [-4.22, 10.55, 22.54], [-4.2, 8.42, 23.78], [-2.1, 10.52, 23.79], [-2.13, 8.44, 25.16], [-4.19, 10.52, 26.16], [-6.32, 8.43, 6.77], [0.0, 2.11, 8.04], [0.0, 0.0, 9.38], [2.1, 2.11, 9.38], [-6.33, 8.43, 10.73], [0.0, 2.11, 11.91], [-6.32, 8.43, 14.1], [0.0, 2.11, 15.26], [0.0, 0.0, 16.63], [2.11, 2.11, 16.63], [-6.32, 8.43, 17.99], [0.0, 2.11, 19.15], [-6.32, 8.43, 21.35], [-0.01, 2.11, 22.53], [4.19, 4.22, 23.83], [2.09, 2.13, 23.83], [-6.31, 8.42, 25.16], [0.14, 1.95, 26.23], [2.11, 4.22, 6.77], [0.0, 6.32, 8.04], [0.0, 4.22, 9.38], [2.1, 6.32, 9.38], [2.1, 4.22, 10.73], [0.0, 6.32, 11.91], [2.11, 4.21, 14.1], [0.0, 6.32, 15.26], [0.0, 4.21, 16.63], [2.11, 6.32, 16.63], [2.11, 4.21, 17.99], [0.0, 6.32, 19.15], [2.11, 4.21, 21.35], [0.02, 6.3, 22.64], [0.0, 4.16, 23.93], [-2.06, 2.09, 23.94], [2.12, 4.17, 25.32], [-0.02, 6.32, 26.19], [0.44, 5.41, 38.03], [-1.39, 6.41, 37.89], [-2.38, 2.51, 37.7], [0.0, 7.75, 37.29], [-0.5, 3.06, 37.02], [-2.3, 4.03, 36.81], [0.92, 4.47, 36.42], [-0.97, 5.43, 36.08], [1.47, 6.41, 35.68], [-0.41, 7.37, 35.35], [-1.33, 3.62, 35.21], [-3.18, 4.56, 34.81], [0.58, 4.12, 34.43], [-1.28, 5.05, 34.07], [2.03, 5.55, 33.88], [0.15, 6.5, 33.53], [-1.71, 3.23, 33.15], [-3.57, 4.2, 32.8], [-0.26, 4.69, 32.62], [-2.13, 5.62, 32.26], [1.64, 5.17, 31.86], [-0.21, 6.13, 31.48], [-1.13, 2.37, 31.34], [-3.01, 3.33, 31.02], [-0.57, 4.31, 30.63], [-2.46, 5.26, 30.29], [0.75, 5.71, 29.88], [-1.06, 6.67, 29.69], [-1.55, 2.0, 29.42], [0.83, 7.24, 29.0], [-0.18, 3.4, 28.82], [-1.99, 4.31, 28.68], [-2.36, 8.22, 38.03], [-4.2, 9.22, 37.89], [-5.18, 5.32, 37.7], [-2.8, 10.56, 37.29], [-3.31, 5.87, 37.02], [-5.11, 6.84, 36.81], [-1.89, 7.28, 36.42], [-3.78, 8.24, 36.08], [-1.34, 9.22, 35.68], [-3.22, 10.18, 35.35], [-4.14, 6.42, 35.21], [-5.99, 7.37, 34.81], [-2.23, 6.93, 34.43], [-4.09, 7.86, 34.07], [-0.78, 8.36, 33.88], [-2.66, 9.31, 33.53], [-4.52, 6.04, 33.15], [-6.38, 7.01, 32.79], [-3.09, 7.51, 32.61], [-4.95, 8.43, 32.22], [-1.18, 7.99, 31.87], [-3.04, 8.93, 31.46], [-3.96, 5.19, 31.35], [-5.83, 6.14, 31.0], [-3.42, 7.11, 30.59], [-5.28, 8.06, 30.2], [-2.06, 8.51, 29.88], [-3.86, 9.48, 29.66], [-4.36, 4.79, 29.43], [-1.98, 10.03, 28.99], [-2.93, 6.12, 28.82], [-4.77, 7.1, 28.54], [-5.17, 11.03, 38.03], [1.42, 3.6, 37.89], [-7.99, 8.13, 37.7], [2.81, 4.94, 37.29], [-6.12, 8.68, 37.02], [0.51, 1.22, 36.81], [-4.7, 10.09, 36.42], [1.84, 2.62, 36.08], [-4.15, 12.03, 35.68], [2.4, 4.56, 35.35], [-6.95, 9.23, 35.21], [-0.37, 1.75, 34.81], [-5.04, 9.74, 34.43], [1.53, 2.24, 34.07], [-3.59, 11.17, 33.88], [2.96, 3.69, 33.53], [-7.32, 8.85, 33.15], [-0.76, 1.38, 32.79], [-5.89, 10.31, 32.59], [0.68, 2.8, 32.24], [-3.99, 10.8, 31.86], [2.58, 3.3, 31.45], [-6.76, 7.99, 31.31], [-0.21, 0.51, 30.98], [-6.23, 9.92, 30.53], [0.35, 2.45, 30.23], [-4.87, 11.32, 29.87], [1.74, 3.88, 29.61], [-7.17, 7.6, 29.37], [3.62, 4.42, 28.97], [-5.81, 8.92, 28.71], [0.8, 1.52, 28.52]], "relaxed_positions_A": [[-2.11, 4.22, 6.77], [-4.21, 6.32, 8.04], [-4.21, 4.22, 9.38], [-2.11, 6.32, 9.38], [-2.11, 4.22, 10.73], [-4.21, 6.32, 11.91], [-2.11, 4.21, 14.1], [-4.21, 6.32, 15.26], [-4.21, 4.21, 16.63], [-2.11, 6.32, 16.63], [-2.11, 4.21, 17.99], [-4.21, 6.32, 19.15], [-2.11, 4.21, 21.35], [-4.21, 6.33, 22.45], [-4.21, 4.27, 23.86], [-2.16, 6.32, 23.85], [-2.12, 4.21, 25.21], [-4.33, 6.48, 26.3], [-2.11, 8.43, 6.77], [-4.21, 10.53, 8.04], [-4.21, 8.43, 9.38], [-2.11, 10.53, 9.38], [-2.11, 8.43, 10.73], [-4.21, 10.53, 11.91], [-2.11, 8.43, 14.1], [-4.21, 10.53, 15.26], [-4.21, 8.43, 16.63], [-2.11, 10.53, 16.63], [-2.11, 8.43, 17.99], [-4.21, 10.53, 19.15], [-2.11, 8.43, 21.35], [-4.21, 10.54, 22.5], [-4.2, 8.42, 23.78], [-2.08, 10.53, 23.78], [-2.13, 8.46, 25.14], [-4.19, 10.56, 26.22], [-6.32, 8.43, 6.77], [0.0, 2.11, 8.04], [0.0, 0.0, 9.38], [2.1, 2.11, 9.38], [-6.33, 8.43, 10.73], [0.0, 2.11, 11.91], [-6.32, 8.43, 14.1], [0.0, 2.11, 15.26], [0.0, 0.0, 16.63], [2.11, 2.11, 16.63], [-6.32, 8.43, 17.99], [0.0, 2.11, 19.15], [-6.32, 8.43, 21.35], [0.0, 2.11, 22.45], [4.21, 4.25, 23.79], [2.09, 2.13, 23.79], [-6.31, 8.44, 25.11], [0.14, 1.98, 26.34], [2.11, 4.22, 6.77], [0.0, 6.32, 8.04], [0.0, 4.22, 9.38], [2.1, 6.32, 9.38], [2.1, 4.22, 10.73], [0.0, 6.32, 11.91], [2.11, 4.21, 14.1], [0.0, 6.32, 15.26], [0.0, 4.21, 16.63], [2.11, 6.32, 16.63], [2.11, 4.21, 17.99], [0.0, 6.32, 19.15], [2.11, 4.21, 21.35], [-0.0, 6.32, 22.56], [-0.01, 4.16, 23.86], [-2.05, 2.11, 23.87], [2.13, 4.19, 25.15], [-0.02, 6.3, 26.22], [0.39, 5.36, 38.2], [-1.45, 6.35, 38.05], [-2.43, 2.46, 37.87], [-0.05, 7.69, 37.45], [-0.55, 3.01, 37.18], [-2.35, 3.98, 36.97], [0.86, 4.42, 36.59], [-1.02, 5.38, 36.25], [1.41, 6.35, 35.84], [-0.46, 7.31, 35.51], [-1.39, 3.56, 35.37], [-3.23, 4.5, 34.98], [0.53, 4.07, 34.6], [-1.34, 4.99, 34.23], [1.97, 5.49, 34.05], [0.1, 6.44, 33.69], [-1.76, 3.18, 33.32], [-3.6, 4.15, 32.97], [-0.29, 4.64, 32.78], [-2.14, 5.6, 32.41], [1.6, 5.15, 32.0], [-0.24, 6.09, 31.63], [-1.15, 2.36, 31.5], [-3.04, 3.32, 31.17], [-0.6, 4.27, 30.78], [-2.46, 5.23, 30.44], [0.73, 5.69, 30.02], [-1.05, 6.66, 29.82], [-1.56, 1.97, 29.56], [0.84, 7.2, 29.14], [-0.18, 3.36, 29.0], [-1.98, 4.3, 28.82], [-2.42, 8.17, 38.2], [-4.25, 9.16, 38.05], [-5.24, 5.27, 37.87], [-2.86, 10.5, 37.45], [-3.36, 5.81, 37.18], [-5.16, 6.79, 36.97], [-1.94, 7.23, 36.59], [-3.83, 8.18, 36.25], [-1.39, 9.16, 35.84], [-3.27, 10.12, 35.51], [-4.19, 6.37, 35.37], [-6.04, 7.31, 34.98], [-2.28, 6.88, 34.6], [-4.14, 7.8, 34.23], [-0.83, 8.3, 34.05], [-2.71, 9.25, 33.69], [-4.57, 5.99, 33.32], [-6.42, 6.96, 32.95], [-3.11, 7.46, 32.76], [-4.96, 8.4, 32.38], [-1.21, 7.98, 32.0], [-3.06, 8.9, 31.62], [-3.97, 5.18, 31.51], [-5.85, 6.14, 31.13], [-3.43, 7.08, 30.73], [-5.28, 8.04, 30.35], [-2.07, 8.5, 30.03], [-3.85, 9.46, 29.78], [-4.35, 4.76, 29.57], [-1.97, 10.01, 29.14], [-2.95, 6.1, 28.99], [-4.75, 7.06, 28.68], [-5.23, 10.98, 38.2], [1.36, 3.54, 38.05], [-8.05, 8.08, 37.87], [2.76, 4.89, 37.45], [-6.17, 8.62, 37.18], [0.45, 1.17, 36.97], [-4.75, 10.04, 36.59], [1.79, 2.57, 36.25], [-4.2, 11.97, 35.84], [2.35, 4.5, 35.51], [-7.0, 9.18, 35.37], [-0.42, 1.7, 34.98], [-5.09, 9.69, 34.6], [1.47, 2.18, 34.23], [-3.64, 11.11, 34.05], [2.91, 3.63, 33.69], [-7.38, 8.8, 33.32], [-0.79, 1.33, 32.95], [-5.92, 10.26, 32.75], [0.68, 2.77, 32.4], [-4.03, 10.77, 31.99], [2.56, 3.27, 31.61], [-6.78, 7.98, 31.48], [-0.22, 0.51, 31.13], [-6.24, 9.88, 30.67], [0.34, 2.41, 30.38], [-4.89, 11.32, 30.03], [1.75, 3.86, 29.79], [-7.17, 7.58, 29.52], [3.62, 4.4, 29.13], [-5.82, 8.92, 28.87], [0.8, 1.49, 28.66]], "largest_force_eV_per_A": 0.075}, "run_times": ["structure search with the learned potential PET-MAD and D3 (168 atoms): 385 s on 16 vCPUs (AMD EPYC).", "r²SCAN+rVV10 potentials and edges of a bulk crystal in our DFT code (6 atoms): 4 s on 16 vCPUs (AMD EPYC).", "HSE06 band edges of a bulk crystal in our DFT code (6 atoms): 7 s on 16 vCPUs (AMD EPYC).", "r²SCAN+rVV10 relaxation of a slab in our DFT code, 5 runs (72 to 168 atoms): 51 to 1,094 s each on 16 vCPUs (Intel Xeon).", "r²SCAN+rVV10 single point of a slab in our DFT code, 5 runs (72 to 168 atoms): 99 to 766 s each on 16 vCPUs (Intel Xeon)."]}